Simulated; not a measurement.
{"formula": "Ta4Ru2N", "space_group": "Fd-3m", "property": "Bader charges", "method": {"name": "r²SCAN, with Bader's analysis of the density", "program": "our DFT code", "known_error": "In our tests on over 100 crystals, our DFT code's and VASP's mean charges of an element differed by 0.01 e in the median, and by about 0.3 e at most, in perchlorates, where our DFT code's match a calculation with all the electrons."}, "notes": ["Sites are numbered by element in the order of the structure's list, and are given only where an element's atoms differ by 0.05 e or more.", "A Bader charge is not an oxidation state: in a salt it's usually smaller, and in an alloy it also counts how the atoms share the space.", "Our own script averages the atoms' charges, and gives any maximum of the density on a bond between two like atoms of a non-metal or metalloid to those atoms.", "Electrons between the atoms, as in an electride, count as an atom's unless the density has a maximum there.", "The values leave out spin–orbit coupling."], "structure": {"origin_choice": 2, "cell": {"a": 11.852}, "sites": [["Ta", "16c", 0, 0, 0], ["Ta", "48f", 0.441, 0.125, 0.125], ["Ru", "32e", 0.2161, 0.2161, 0.2161], ["N", "16d", 0.5, 0.5, 0.5]], "relaxed_in": "r²SCAN", "starting_structure": "a guess, made by putting other elements into another crystal's structure, and relaxing or resizing it with learned potentials"}, "values": {"mean_charges_e": {"Ta": 1.25, "Ru": -1.57, "N": -1.86}, "charges_of_unlike_sites_e": {"Ta1": 1.11, "Ta2": 1.3}, "mean_basin_volumes_Å3": {"Ta": 13.8, "Ru": 19.3, "N": 10.3}}, "ground_state": {"method": "r²SCAN", "program": "our DFT code", "energy_above_hull_meV_per_atom": 40, "magnetic_order": "none"}, "run_times": {"this_property": ["Our DFT code, r²SCAN single point with Bader charges (28 atoms, 6×6×6 k-mesh): 29 s on 16 vCPUs (AMD EPYC)."]}}